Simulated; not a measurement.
{"material": "Fm-3m Rb₂TeCl₆(100) on Ibam Ba₂ZnBi₂(010)", "family": "junctions of semiconductors and insulators", "design": {"substrate": "Ba2ZnBi2", "film": "Rb2TeCl6", "fit": 1}, "method": "One abrupt interface between two stoichiometric slabs in vacuum, at 0 K, with the film strained to the substrate. Indices are on the axes of each space group's standard setting. Each crystal was relaxed beforehand in r²SCAN+rVV10 in VASP. The learned potential PET-MAD ranked its faces and endings, and with D3 chose the arrangement, and but for magnetic metals and some other magnets set the film's thinning and inner displacements and each slab's far face, which DFT holds as they are. r²SCAN+rVV10 in our DFT code (PAW, 480 eV, dipole correction) relaxed up to 6 Å on each side of the interface, and the same atoms of each slab alone, for up to three pairs of endings. The values are those of the pair with the highest work of separation less the cost of its two cuts, which is the potential's less what the bare slabs gain in DFT. Band edges are those of the unstrained bulk crystals in HSE06, plus any spin–orbit shift from r²SCAN in VASP, lined up by the atoms' potentials in each slab's middle, and followed to the interface along any field there.", "check_against_measurements": {"summary": "The valence offsets were compared with published measurements on 103 pairs, whatever face was measured, and the conduction offsets on 40, many of them derived from measured gaps. They were 0.91 and 0.93 eV off (root mean square). Half of the valence offsets were within 0.38 eV, but 19 missed by over 1 eV, and the worst by 3.9 eV. Sorted afterwards, those with a face that is said to be made neutral by a partly filled plane, or with a warning of a field, did no better than predicting no change, and those with a gap of over 6 eV were about 1.2 eV off. The work and the dipole are unchecked. About a fifth of the library was added after this comparison: most of its magnets, ordered alloys and semimetals, every crystal of over 24 atoms, and those with Pr, Nd or a noble gas.", "properties": {"valence offset": {"bar": "missed, with a mean error in a change of 0.92 eV, against a bar of 0.35 and 1.76 for predicting no change", "least_change_taken_as_resolved": "0.95 eV"}, "conduction offset": {"bar": "missed, with a mean error in a change of 0.70 eV, against a bar of 0.35 and 1.42 for predicting no change", "least_change_taken_as_resolved": "0.95 eV"}}}, "known_limit": "Our DFT code often warns that a k-mesh, which is shifted off Γ, lacks the crystal's symmetry. For 107 bulk crystals with that warning, the HSE06 gaps were within 0.1 eV of VASP's. Its effect on the slabs is untested.", "warnings": ["Spin–orbit coupling may close or invert Ba₂ZnBi₂'s gap, which these edges don't allow for, so they may be out by a few tenths of an eV.", "Nothing tests how far the two crystals would react in time, or whether this interface could be grown. Other faces, endings or oxygen contents can give very different values."], "caution": "Some of these results are doubtful; see the notes after them.", "substrate": {"formula": "Ba2ZnBi2", "space_group": "Ibam", "lattice_lengths_A": [7.304, 14.387, 7.094], "face": "(010)", "cells_in_the_ending": 1, "outer_planes_before_relaxing": "Ba₂, Bi₂ at 0.3 Å, Zn₂ at 1.9 Å", "on_the_relaxed_bare_face": "each element's outermost atom lies at a depth of 0.0 Å for Ba, 0.2 Å for Bi and 1.9 Å for Zn", "hse06_gap_eV": 0.03, "r2scan_rvv10_gap_without_spin_orbit_coupling_eV": 0.37, "spin_orbit_coupling_included": true, "bare_ionisation_energy_eV": 2.59, "bare_electron_affinity_eV": 2.56}, "film": {"formula": "Rb2TeCl6", "space_group": "Fm-3m", "lattice_lengths_A": [10.144, 10.144, 10.144], "face": "(100)", "cells_in_the_ending": 1, "outer_planes_before_relaxing": "RbCl, TeCl₄ at 2.5 Å (the cut goes through a plane of Rb₂Cl₂, and leaves it partly filled, with RbCl)", "on_the_relaxed_bare_face": "each element's outermost atom lies at a depth of 0.0 Å for Cl, 0.5 Å for Rb and 2.6 Å for Te", "note": "The lattice lengths are the unstrained crystal's, and the bare levels the strained film's.", "hse06_gap_eV": 3.07, "r2scan_rvv10_gap_without_spin_orbit_coupling_eV": 2.66, "spin_orbit_coupling_included": true, "bare_ionisation_energy_eV": 5.7, "bare_electron_affinity_eV": 2.63}, "fit": "1 cell of Rb₂TeCl₆(100) on 1 of Ba₂ZnBi₂(010), with [01-1] along [001], in 51.8 Å² and 76 atoms; the film is strained by +1.8% and −1.1% in the plane and +0.0% along its normal", "values": {"valence_offset_eV": -3.36, "conduction_offset_eV": -0.31, "work_of_separation_J_per_m2": 0.25, "shortest_distance_across_A": 3.13, "interface_dipole_eV": -0.25, "alignment": "a broken gap (type III), with the lower conduction edge in Rb₂TeCl₆ and the higher valence edge in Ba₂ZnBi₂"}, "standard_errors": {}, "definitions": {"valence_offset_eV": "The film's valence edge less the substrate's.", "conduction_offset_eV": "The film's conduction edge less the substrate's.", "work_of_separation_J_per_m2": "The energy to part the interface into two relaxed slabs, with the film still strained.", "shortest_distance_across_A": "The shortest distance between an atom of the substrate and one of the film.", "interface_dipole_eV": "How far joining raises the film's levels against the substrate's, from where a common vacuum level puts them."}, "search": ["the learned potential PET-MAD, with D3's dispersion, relaxed 32 placings, and has a work of separation of 0.35 J/m² for this one", "Ba₂ZnBi₂ ends, before relaxing and in one cell of its face, in Ba₂, Bi₂ at 0.3 Å, Zn₂ at 1.9 Å", "Rb₂TeCl₆ ends, before relaxing and in one cell of its face, in RbCl, TeCl₄ at 2.5 Å (the cut goes through a plane of Rb₂Cl₂, and leaves it partly filled, with RbCl)"], "other_endings": [], "bonding": "shortest distance across 3.13 Å (Cl–Ba, the film's atom first); contacts within 1.17 times their covalent radii and 0.7 Å of both atoms' shortest: Cl–Ba 1.9 per nm² at 3.13 Å, Rb–Bi 1.9 per nm² at 3.92 Å", "structure": {"cell_A": [[7.094, 0.0, 0.0], [0.0, 7.304, 0.0], [0.0, 0.0, 64.0]], "symbols": "Ba Ba Bi Bi Zn Zn Bi Bi Ba Ba Ba Ba Bi Bi Zn Zn Bi Bi Ba Ba Ba Ba Bi Bi Zn Zn Bi Bi Ba Ba Ba Ba Bi Bi Zn Zn Bi Bi Ba Ba Cl Rb Te Cl Cl Cl Cl Cl Rb Rb Cl Te Cl Cl Cl Cl Cl Rb Rb Cl Te Cl Cl Cl Cl Cl Rb Rb Cl Te Cl Cl Cl Cl Rb Cl", "substrate_atoms": 40, "positions_from_the_learned_potential_A": [[3.54, 5.75, 7.37], [0.0, 1.57, 7.38], [7.09, 5.17, 7.63], [3.55, 2.15, 7.63], [5.32, 3.66, 9.28], [1.77, 3.66, 9.29], [0.0, 2.12, 10.88], [3.55, 5.18, 10.88], [3.55, 1.51, 11.24], [0.0, 5.79, 11.24], [7.09, 2.14, 14.53], [3.55, 5.16, 14.53], [3.55, 1.53, 14.86], [0.0, 5.78, 14.86], [1.77, 0.0, 16.48], [5.32, 0.0, 16.48], [3.55, 5.78, 18.11], [7.09, 1.53, 18.11], [0.0, 5.16, 18.43], [3.55, 2.14, 18.43], [3.55, 5.79, 21.73], [7.09, 1.51, 21.73], [0.0, 5.18, 22.05], [3.55, 2.12, 22.05], [5.32, 3.65, 23.68], [1.77, 3.65, 23.68], [7.09, 2.12, 25.3], [3.55, 5.18, 25.3], [3.55, 1.51, 25.62], [0.0, 5.79, 25.62], [0.0, 2.15, 28.93], [3.55, 5.17, 28.97], [3.55, 1.52, 29.27], [0.01, 5.78, 29.25], [1.74, 7.3, 30.88], [5.37, 7.3, 30.87], [3.56, 5.8, 32.52], [0.0, 1.53, 32.49], [0.01, 5.23, 32.94], [3.55, 2.08, 32.78], [3.56, 1.98, 56.63], [0.0, 1.97, 56.04], [3.55, 1.97, 54.02], [5.39, 3.73, 53.9], [1.71, 0.21, 53.91], [1.79, 3.8, 53.94], [5.32, 0.14, 53.93], [0.0, 5.63, 51.42], [3.55, 5.63, 51.48], [0.01, 1.97, 51.35], [3.55, 1.97, 51.49], [0.0, 5.63, 48.87], [1.86, 0.06, 48.87], [5.23, 3.89, 48.87], [5.4, 0.22, 48.87], [1.71, 3.74, 48.87], [3.55, 1.98, 46.34], [0.0, 1.98, 46.34], [3.55, 5.63, 46.32], [0.0, 5.62, 46.33], [3.55, 1.98, 43.8], [5.41, 3.72, 43.8], [1.69, 0.24, 43.8], [1.85, 3.87, 43.79], [5.26, 0.08, 43.8], [7.07, 5.64, 41.15], [3.54, 5.63, 41.43], [7.09, 1.98, 41.27], [3.56, 1.96, 41.23], [7.09, 5.62, 38.72], [1.81, 0.1, 38.82], [5.27, 3.86, 38.81], [5.33, 0.14, 38.76], [1.78, 3.82, 38.84], [3.54, 5.68, 36.65], [0.06, 5.45, 35.9]], "relaxed_positions_A": [[3.54, 5.75, 7.37], [0.0, 1.57, 7.38], [7.09, 5.17, 7.63], [3.55, 2.15, 7.63], [5.32, 3.66, 9.28], [1.77, 3.66, 9.29], [0.0, 2.12, 10.88], [3.55, 5.18, 10.88], [3.55, 1.51, 11.24], [0.0, 5.79, 11.24], [7.09, 2.14, 14.53], [3.55, 5.16, 14.53], [3.55, 1.53, 14.86], [0.0, 5.78, 14.86], [1.77, 0.0, 16.48], [5.32, 0.0, 16.48], [3.55, 5.78, 18.11], [7.09, 1.53, 18.11], [0.0, 5.16, 18.43], [3.55, 2.14, 18.43], [3.55, 5.79, 21.73], [7.09, 1.51, 21.73], [0.0, 5.18, 22.05], [3.55, 2.12, 22.05], [5.32, 3.65, 23.68], [1.77, 3.65, 23.68], [7.09, 2.12, 25.3], [3.55, 5.18, 25.3], [3.55, 1.51, 25.62], [0.0, 5.79, 25.62], [0.0, 2.14, 28.94], [3.55, 5.18, 28.96], [3.55, 1.5, 29.25], [0.0, 5.77, 29.26], [1.74, 7.3, 30.9], [5.36, 7.3, 30.9], [3.55, 5.8, 32.55], [0.0, 1.54, 32.52], [0.0, 5.22, 32.85], [3.55, 2.1, 32.7], [3.55, 1.97, 56.58], [0.0, 1.97, 55.99], [3.55, 1.97, 53.97], [5.39, 3.73, 53.85], [1.71, 0.2, 53.86], [1.78, 3.8, 53.89], [5.32, 0.14, 53.88], [0.0, 5.62, 51.37], [3.55, 5.62, 51.43], [0.01, 1.96, 51.3], [3.55, 1.96, 51.44], [0.0, 5.62, 48.82], [1.86, 0.06, 48.82], [5.23, 3.88, 48.82], [5.4, 0.21, 48.82], [1.71, 3.73, 48.82], [3.55, 1.97, 46.29], [0.0, 1.97, 46.29], [3.55, 5.62, 46.27], [0.0, 5.62, 46.28], [3.55, 1.97, 43.75], [5.41, 3.71, 43.75], [1.68, 0.23, 43.75], [1.85, 3.86, 43.74], [5.26, 0.08, 43.75], [7.09, 5.62, 41.15], [3.55, 5.63, 41.26], [7.09, 1.96, 41.13], [3.55, 1.96, 41.22], [7.1, 5.6, 38.66], [1.8, 0.1, 38.76], [5.28, 3.84, 38.75], [5.31, 0.11, 38.73], [1.81, 3.83, 38.77], [3.54, 5.72, 36.48], [0.03, 5.51, 35.96]], "largest_force_eV_per_A": 0.043}, "notes_on_the_results": {"warnings": ["Rb₂TeCl₆'s bare levels, and so the dipole, are those of its partly filled plane, and may be far from a real surface's. So may the line-up, where the crystals hardly bond.", "The gap is broken only by edges that were corrected afterwards, with no charge allowed to follow."]}, "run_times": ["structure search with the learned potential PET-MAD and D3 (76 atoms): 158 s on 16 vCPUs (AMD EPYC).", "r²SCAN+rVV10 potentials and edges of a bulk crystal in our DFT code, 2 runs (9 to 10 atoms): 5 to 13 s each on 16 vCPUs (AMD EPYC).", "HSE06 band edges of a bulk crystal in our DFT code, 2 runs (9 to 10 atoms): 7 to 21 s each on 16 vCPUs (AMD EPYC).", "r²SCAN+rVV10 relaxation of a slab in our DFT code, 3 runs (36 to 76 atoms): 27 to 310 s each on 16 vCPUs (AMD EPYC, Intel Xeon).", "r²SCAN+rVV10 single point of a slab in our DFT code, 3 runs (36 to 76 atoms): 23 to 102 s each on 16 vCPUs (AMD EPYC)."]}